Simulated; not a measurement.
{"title": "Diffusion of He through RuAl, as an interstitial", "series": ["He in intermetallic compounds, between the sites", "Light impurities in RuAl, between the sites"], "method": "Plane-wave PAW DFT in VASP 6.6.1, in a neutral periodic cell of the ideal crystal, of fixed size, with no spin–orbit coupling. The supercells have no spin, though PBEsol tested the guest's main structures for a moment. The learned potentials PET-MAD-S 1.6 and PET-OMAD-S 1.0 proposed structures and shaped the optimiser's steps, and give none of the values. r²SCAN relaxed them with quicker settings: a coarse 2×2×2 k-mesh, a smearing of 0.2 eV, a cutoff of 400 eV, and softer PAW datasets, some with fewer semicore shells. Those also gave the guest's force constants, by central differences with the host held still. Its final energies are single points at 500 eV, with the recommended or harder datasets, on a 5×5×5 mesh in the coarse mesh's density (Harris's energy), extrapolated from a smearing of 0.1 eV to none. For those each structure was given any symmetry that it had within 0.1 Å, and stretched to those datasets' lattice, which was relaxed at 800 eV. r²SCAN+rVV10, PBEsol and RPBE gave single points at those structures on the coarse mesh, stretched to each one's own lattice (for r²SCAN+rVV10 only to first order, by the pressure), and take r²SCAN's correction for the mesh and its force constants. Each relaxed its own gases and elements.", "search": "Between them the potentials found 10 forms and tried 48 paths. r²SCAN's runs on those that could matter numbered 5 for single points, 3 for relaxations and 1 for searches for saddles. Each new saddle that converged was followed down to its ends. Twenty random cases were searched again, harder and from another seed but with the same potentials. They gave no path that was over 0.02 eV (1%) lower. The guest may push out a host atom that stays near, but the crystal has no other defect. In a real film, grain boundaries are often much faster than the lattice.", "definitions": "A migration barrier is the highest saddle of the lowest path found on which the guest can travel without end in those directions, over its lowest form. Directions are on the conventional cell's three axes. The diffusivity is a lone interstitial's, from harmonic transition-state theory for each hop found, summed over the crystal's network of them. It counts only the guest's own vibrations, and leaves out the host's, tunnelling, recrossing, expansion, melting and changes of phase. The theory fails where a barrier is under a few kT, and an error of 0.1 eV is 0.75 decades at 400 °C. The activation energy and D₀ are those of the tangent to ln D against 1/kT. The permeability is the interstitials' steady flux times a film's thickness, with 1 bar of each named gas on one side and no guest on the other. It assumes a dilute solution, surfaces in equilibrium with the gases, and that no compound of the guest forms, so under a reactive gas it's only a coefficient, to be scaled down to the guest's real activity. A relaxation volume is the defect's swelling of the crystal at a fixed shape: the rise in the cell's pressure times its volume, over the bulk modulus for an even scaling of the perfect crystal. A free crystal's can differ much where the crystal is anisotropic or its atoms shift under pressure, and a small one even in sign. The strain energy is roughly what the even swelling would release, and hasn't been taken off.", "known_errors": "We found no sound measurement for this sort of guest and host, so these values are unchecked. In tests, a still finer mesh moved barriers by up to 0.04 eV (3%) in eight cases, harder datasets at 600 eV by up to 0.01 eV (1%) in six, and a self-consistent density by as much in five. The fine mesh's own correction can be 0.2 eV (about 10%), so the path that the coarse one chose may not be quite the lowest. The cell's size wasn't tested. Relaxation volumes come from the coarse mesh, and were up to 12% off for five interstitials, and probably about 20% for copper's vacancy, though one doubtful test gave 50%. A hop that seemed to lie well under the highest had only one single point, which can miss its top.", "host": {"name": "RuAl", "structure": "CsCl type", "space_group": "Pm-3m (221)", "r²SCAN lattice constants, Å": [2.983, 2.983, 2.983], "r²SCAN bulk modulus, under a uniform stretch with no relaxation, GPa": 222, "supercell": "108 sites, about 13 Å or more from their images", "formation energy, eV per atom": {"r²SCAN": -0.72, "r²SCAN+rVV10": -0.71, "PBEsol": -0.63, "RPBE": -0.64}, "r²SCAN mean Bader charges, e": {"Ru": -2.05, "Al": 2.05}}, "traps": "In r²SCAN, the Al vacancy binds this guest by 2.99 eV. That vacancy isn't a plain one: when alone a host atom takes another element's site, and with the guest a host atom takes another element's site. In r²SCAN, the Ru vacancy binds this guest by 3.10 eV. With vacancies in equilibrium, r²SCAN has at most about 10^-9 of the guests as interstitials at 400 °C. So a measured diffusivity would be that much lower, unless the guest moves faster with vacancies, which wasn't calculated. Such traps lower the effective diffusivity, but not the steady permeation by interstitials.", "values": {"migration barrier in all three dimensions, eV": {"static": {"r²SCAN": 0.39, "r²SCAN+rVV10": 0.39, "PBEsol": 0.37, "RPBE": 0.38}, "with zero-point energies": {"r²SCAN": 0.39, "r²SCAN+rVV10": 0.38, "PBEsol": 0.36, "RPBE": 0.38}}, "agreement": "r²SCAN, r²SCAN+rVV10, PBEsol and RPBE put the lowest static barrier from 0.37 to 0.39 eV, a spread of 5% of r²SCAN's value.", "diffusivity": {"log₁₀ D, with D in m²/s": {"100 °C": {"r²SCAN": -11.8, "r²SCAN+rVV10": -11.7, "PBEsol": -11.4, "RPBE": -11.6}, "400 °C": {"r²SCAN": -9.3, "r²SCAN+rVV10": -9.3, "PBEsol": -9.1, "RPBE": -9.3}, "800 °C": {"r²SCAN": -8.2, "r²SCAN+rVV10": -8.2, "PBEsol": -8.1, "RPBE": -8.2}}, "activation energy at 400 °C, eV": {"r²SCAN": 0.4, "r²SCAN+rVV10": 0.4, "PBEsol": 0.38, "RPBE": 0.39}, "log₁₀ D₀ at 400 °C, with D₀ in m²/s": {"r²SCAN": -6.3, "r²SCAN+rVV10": -6.3, "PBEsol": -6.3, "RPBE": -6.3}}, "log₁₀ of the permeability, in atoms m⁻¹ s⁻¹": {"under He": {"100 °C": {"r²SCAN": -52.3, "r²SCAN+rVV10": -52.5, "PBEsol": -49.8, "RPBE": -52.9}, "400 °C": {"r²SCAN": -21.6, "r²SCAN+rVV10": -21.7, "PBEsol": -20.2, "RPBE": -21.9}, "800 °C": {"r²SCAN": -7.4, "r²SCAN+rVV10": -7.4, "PBEsol": -6.5, "RPBE": -7.6}}}}, "the lowest form, in r²SCAN": {"form": "The guest lies 1.49 Å from the nearest site, which is one of Ru.", "guest's nearest atoms' distances, Å": {"Ru": [1.82, 1.82], "Al": [2.26, 2.26, 2.26, 2.26]}, "guest's Bader charge, e": -0.17, "guest's Bader volume, Å³": 3.8, "quanta of the guest's vibrations, meV": [50, 50, 96], "relaxation volume, Å³": 9.1, "strain energy of the fixed cell, eV": 0.04, "atoms around the guest (x y z from it, Å)": "Ru 0.00 0.00 1.82; Ru 0.00 0.00 -1.82; Al -1.60 -1.60 0.00; Al 1.60 1.60 0.00; Al -1.60 1.60 0.00; Al 1.60 -1.60 0.00; Ru -2.93 0.00 -1.50; Ru 0.00 -2.93 -1.50; Ru -2.93 0.00 1.50; Ru 0.00 -2.93 1.50; Ru 2.93 0.00 -1.50; Ru 0.00 2.93 -1.50; Ru 2.93 0.00 1.50; Ru 0.00 2.93 1.50"}, "the highest saddle for travel in all three dimensions, in r²SCAN": {"on a hop in which": "the guest moves 2.11 Å", "form": "The guest lies 1.36 Å from the nearest site, which is one of Ru.", "guest's nearest atoms' distances, Å": {"Ru": [1.66], "Al": [1.97, 1.97]}, "guest's Bader charge, e": -0.19, "guest's Bader volume, Å³": 3.7, "quanta of the guest's vibrations across the path, meV": [62, 125], "relaxation volume, Å³": 8.2, "strain energy of the fixed cell, eV": 0.03, "atoms around the guest (x y z from it, Å)": "Ru -1.17 1.17 0.00; Al 0.65 -0.65 -1.74; Al 0.65 -0.65 1.74; Ru -0.96 -2.05 0.00; Ru 2.05 0.96 0.00; Ru 2.00 -2.00 0.00; Al -2.47 -0.55 1.51; Al 0.55 2.47 -1.51; Al 0.55 2.47 1.51; Al -2.47 -0.55 -1.51; Ru -0.96 0.96 2.95; Ru -0.96 0.96 -2.95"}, "path": {"about": "These hops can be repeated without end, with any steps between forms that differ by under 0.35 Å, which are taken to have no barrier and aren't listed. Energies here are r²SCAN's with the quicker settings, which can be 0.1 eV or more off, over form A, which is the lowest. A form with no energy wasn't fully relaxed in DFT, and its shape may be a learned potential's.", "forms": {"A": {"energy, eV": 0.0, "form": "The guest lies 1.49 Å from the nearest site, which is one of Ru.", "guest's nearest atoms' distances, Å": {"Ru": [1.82, 1.82], "Al": [2.26, 2.26, 2.26, 2.26]}}}, "hops": [{"from": "A", "to": "A", "in which": "the guest moves 2.11 Å", "top, eV": 0.49}]}, "notes_on_the_results": {"doubts": ["With the quicker settings, which chose the path, r²SCAN's barrier was 0.49 eV."]}, "run_times": ["a perfect crystal, relaxed in r²SCAN in VASP, 4 runs (1 to 2 atoms): 42 to 171 s each on 32 vCPUs (AMD EPYC, Intel Xeon).", "a perfect crystal, relaxed in PBEsol in VASP, 3 runs (1 to 2 atoms): 27 to 61 s each on 32 vCPUs (AMD EPYC).", "a perfect crystal, relaxed in RPBE in VASP, 3 runs (1 to 2 atoms): 25 to 104 s each on 32 vCPUs (AMD EPYC).", "a perfect crystal, relaxed in r²SCAN+rVV10 in VASP, 3 runs (1 to 2 atoms): 52 to 169 s each on 32 vCPUs (AMD EPYC, Intel Xeon).", "a reference gas, relaxed in r²SCAN in VASP, with its vibrations (1 atoms): 48 s on 16 vCPUs (AMD EPYC).", "a reference gas, relaxed in PBEsol in VASP, with its vibrations (1 atoms): 33 s on 16 vCPUs (AMD EPYC).", "a reference gas, relaxed in RPBE in VASP, with its vibrations (1 atoms): 43 s on 16 vCPUs (AMD EPYC).", "a reference gas, relaxed in r²SCAN+rVV10 in VASP, with its vibrations (1 atoms): 65 s on 16 vCPUs (AMD EPYC).", "single points in r²SCAN and r²SCAN+rVV10 in VASP, with Bader charges by critic2, and r²SCAN's levels on the fine mesh, 3 runs (108 to 109 atoms): 3,642 to 6,256 s each on 32 vCPUs (AMD EPYC, Intel Xeon).", "a PBEsol single point in VASP, on the coarse mesh, 3 runs (108 to 109 atoms): 600 to 1,108 s each on 16 vCPUs (AMD EPYC).", "a RPBE single point in VASP, on the coarse mesh, 3 runs (108 to 109 atoms): 847 to 1,043 s each on 16 vCPUs (AMD EPYC).", "a search for forms and paths with the learned potential PET-MAD-S 1.6, which only proposes structures (109 atoms): 334 s on 8 vCPUs (AMD EPYC).", "a search for forms and paths with the learned potential PET-OMAD-S 1.0, which only proposes structures (109 atoms): 566 s on 8 vCPUs (AMD EPYC).", "the choice of the next runs, with any further paths from the learned potential PET-MAD-S 1.6, 4 runs: 2 to 288 s each on 4 vCPUs (AMD EPYC).", "a r²SCAN single point in VASP, to screen a proposed structure, 5 runs (109 atoms): 561 to 1,034 s each on 16 vCPUs (AMD EPYC, Intel Xeon).", "a r²SCAN relaxation in VASP, with the guest's force constants, 3 runs (109 atoms): 2,539 to 3,013 s each on 32 vCPUs (AMD EPYC).", "a r²SCAN search for a saddle in VASP, with the guest's force constants and a descent to its ends (109 atoms): 2,784 s on 32 vCPUs (AMD EPYC).", "PBEsol single points in VASP, with and without spin, 2 runs (109 atoms): 807 to 1,654 s each on 16 vCPUs (AMD EPYC, Intel Xeon)."]}